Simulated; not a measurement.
{"formula": "Y3Zn4Ga4", "space_group": "Immm", "property": "Bader charges", "method": {"name": "r²SCAN, with Bader's analysis of the density", "program": "our DFT code", "known_error": "In our tests on over 100 crystals, our DFT code's and VASP's mean charges of an element differed by 0.01 e in the median, and by about 0.3 e at most, in perchlorates, where our DFT code's match a calculation with all the electrons."}, "notes": ["Sites are numbered by element in the order of the structure's list, and are given only where an element's atoms differ by 0.05 e or more.", "A Bader charge is not an oxidation state: in a salt it's usually smaller, and in an alloy it also counts how the atoms share the space.", "Our own script averages the atoms' charges, and gives any maximum of the density on a bond between two like atoms of a non-metal or metalloid to those atoms.", "Electrons between the atoms, as in an electride, count as an atom's unless the density has a maximum there."], "structure": {"cell": {"a": 4.293, "b": 6.762, "c": 14.267}, "sites": [["Y", "2a", 0, 0, 0], ["Y", "4j", 0.5, 0, 0.3726], ["Zn", "8l", 0, 0.3127, 0.335], ["Ga", "4h", 0, 0.1858, 0.5], ["Ga", "4i", 0, 0, 0.2189]], "relaxed_in": "r²SCAN", "starting_structure": "a guess, made by putting other elements into another crystal's structure, and relaxing or resizing it with learned potentials"}, "values": {"mean_charges_e": {"Y": 1.61, "Zn": -0.29, "Ga": -0.92}, "charges_of_unlike_sites_e": {"Ga1": -1.13, "Ga2": -0.71}, "mean_basin_volumes_Å3": {"Y": 16.3, "Zn": 17.3, "Ga": 22.2}}, "ground_state": {"method": "r²SCAN", "program": "our DFT code", "energy_above_hull_meV_per_atom": 0, "magnetic_order": "none"}, "run_times": {"this_property": ["Our DFT code, r²SCAN single point with Bader charges (11 atoms, 432 k-points): 42 s on 4 vCPUs (AMD EPYC)."]}}